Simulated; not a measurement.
{"material": "I4₁/amd ThSiO₄(100) on I-42d CuGaS₂(101)", "family": "junctions of semiconductors and insulators", "design": {"substrate": "CuGaS2", "film": "ThSiO4", "fit": 1}, "method": "One abrupt interface between two stoichiometric slabs in vacuum, at 0 K, with the film strained to the substrate. Indices are on the axes of each space group's standard setting. Each crystal was relaxed beforehand in r²SCAN+rVV10 in VASP. The learned potential PET-MAD ranked its faces and endings, and with D3 chose the arrangement, and but for magnetic metals and some other magnets set the film's thinning and inner displacements and each slab's far face, which DFT holds as they are. r²SCAN+rVV10 in our DFT code (PAW, 480 eV, dipole correction) relaxed up to 6 Å on each side of the interface, and the same atoms of each slab alone, for up to three pairs of endings. The values are those of the pair with the highest work of separation less the cost of its two cuts, which is the potential's less what the bare slabs gain in DFT. Band edges are those of the unstrained bulk crystals in HSE06, plus any spin–orbit shift from r²SCAN in VASP, lined up by the atoms' potentials in each slab's middle, and followed to the interface along any field there.", "check_against_measurements": {"summary": "The valence offsets were compared with published measurements on 103 pairs, whatever face was measured, and the conduction offsets on 40, many of them derived from measured gaps. They were 0.91 and 0.93 eV off (root mean square). Half of the valence offsets were within 0.38 eV, but 19 missed by over 1 eV, and the worst by 3.9 eV. Sorted afterwards, those with a face that is said to be made neutral by a partly filled plane, or with a warning of a field, did no better than predicting no change, and those with a gap of over 6 eV were about 1.2 eV off. The work and the dipole are unchecked. About a fifth of the library was added after this comparison: most of its magnets, ordered alloys and semimetals, every crystal of over 24 atoms, and those with Pr, Nd or a noble gas.", "properties": {"valence offset": {"bar": "missed, with a mean error in a change of 0.92 eV, against a bar of 0.35 and 1.76 for predicting no change", "least_change_taken_as_resolved": "0.95 eV"}, "conduction offset": {"bar": "missed, with a mean error in a change of 0.70 eV, against a bar of 0.35 and 1.42 for predicting no change", "least_change_taken_as_resolved": "0.95 eV"}}}, "known_limit": "Our DFT code often warns that a k-mesh, which is shifted off Γ, lacks the crystal's symmetry. For 107 bulk crystals with that warning, the HSE06 gaps were within 0.1 eV of VASP's. Its effect on the slabs is untested.", "warnings": ["Nothing tests how far the two crystals would react in time, or whether this interface could be grown. Other faces, endings or oxygen contents can give very different values."], "substrate": {"formula": "CuGaS2", "space_group": "I-42d", "lattice_lengths_A": [5.306, 5.306, 10.462], "face": "(101)", "cells_in_the_ending": 1, "outer_planes_before_relaxing": "S, Ga at 0.6 Å, S at 1.2 Å, Ga at 1.8 Å", "on_the_relaxed_bare_face": "each element's outermost atom lies at a depth of 0.0 Å for S, 1.1 Å for Ga and 2.9 Å for Cu", "hse06_gap_eV": 2.18, "r2scan_rvv10_gap_without_spin_orbit_coupling_eV": 1.28, "spin_orbit_coupling_included": true, "bare_ionisation_energy_eV": 6.1, "bare_electron_affinity_eV": 3.92}, "film": {"formula": "ThSiO4", "space_group": "I4_1/amd", "lattice_lengths_A": [7.125, 7.125, 6.331], "face": "(100)", "cells_in_the_ending": 1, "outer_planes_before_relaxing": "O₂, Th₂Si₂O₄ at 1.3 Å, O₂ at 2.5 Å", "on_the_relaxed_bare_face": "each element's outermost atom lies at a depth of 0.0 Å for O, 1.1 Å for Si and 1.2 Å for Th", "note": "The lattice lengths are the unstrained crystal's, and the bare levels the strained film's.", "hse06_gap_eV": 6.8, "r2scan_rvv10_gap_without_spin_orbit_coupling_eV": 5.6, "spin_orbit_coupling_included": true, "bare_ionisation_energy_eV": 8.25, "bare_electron_affinity_eV": 1.45}, "fit": "2 cells of ThSiO₄(100) on 3 of CuGaS₂(101), with [001] along [11-1], in 93.4 Å² and 264 atoms; the film is strained by +2.2% and +1.3% in the plane and −0.9% along its normal", "values": {"valence_offset_eV": -3.05, "conduction_offset_eV": 1.57, "work_of_separation_J_per_m2": 0.62, "shortest_distance_across_A": 1.88, "interface_dipole_eV": -0.89, "alignment": "straddling (type I), with the lower conduction edge in CuGaS₂ and the higher valence edge in CuGaS₂"}, "standard_errors": {}, "definitions": {"valence_offset_eV": "The film's valence edge less the substrate's.", "conduction_offset_eV": "The film's conduction edge less the substrate's.", "work_of_separation_J_per_m2": "The energy to part the interface into two relaxed slabs, with the film still strained.", "shortest_distance_across_A": "The shortest distance between an atom of the substrate and one of the film.", "interface_dipole_eV": "How far joining raises the film's levels against the substrate's, from where a common vacuum level puts them."}, "search": ["the learned potential PET-MAD, with D3's dispersion, relaxed 32 placings of 2 pairs of endings, and has a work of separation of 0.63 J/m² for this one", "CuGaS₂ ends, before relaxing and in one cell of its face, in S, Ga at 0.6 Å, S at 1.2 Å, Ga at 1.8 Å", "ThSiO₄ ends, before relaxing and in one cell of its face, in O₂, Th₂Si₂O₄ at 1.3 Å, O₂ at 2.5 Å"], "other_endings": ["in the same DFT with CuGaS₂ ending in Cu, S at 0.6 Å, Cu at 1.2 Å, S at 1.8 Å, which ranks 0.17 J/m² behind: valence offset −2.86 eV, conduction offset +1.76 eV, dipole −0.52 eV and work of separation 0.45 J/m², with a bare ionisation energy of 5.91 eV for CuGaS₂ and O–Cu nearest across (its joined cell's furthest atom, of Cu, moved 0.97 Å)"], "bonding": "shortest distance across 1.88 Å (O–Ga, the film's atom first); contacts within 1.17 times their covalent radii and 0.7 Å of both atoms' shortest: O–Ga 2.1 per nm² at 1.88–1.91 Å, Th–S 4.3 per nm² at 2.91–3.38 Å", "structure": {"cell_A": [[-2.653, 5.865, 0.0], [-13.264, -5.865, 0.0], [0.0, 0.0, 57.6]], "symbols": "Cu S Cu S Ga S Ga S Cu S Cu S Ga S Ga S Cu S Cu S Ga S Ga S Cu S Cu S Ga S Ga S Cu S Cu S Ga S Ga S Cu S Cu S Ga S Ga S Cu S Cu S Ga S Ga S Cu S Cu S Ga S Ga S Cu S Cu S Ga S Ga S Cu S Cu S Ga S Ga S Cu S Cu S Ga S Ga S Cu S Cu S Ga S Ga S Cu S Cu S Ga S Ga S Cu S Cu S Ga S Ga S Cu S Cu S Ga S Ga S O O Th Th Si Si O O O O O O O O Th Th Si Si O O O O O O O O Th Th Si Si O O O O O O O O Th Th Si Si O O O O O O O O Th Th Si Si O O O O O O O O Th Th Si Si O O O O O O O O Th Th Si Si O O O O O O O O Th Th Si Si O O O O O O O O Th Th Si Si O O O O O O O O Th Th Si Si O O O O O O O O Th Th Si Si O O O O O O O O Th Th Si Si O O O O O O", "substrate_atoms": 120, "positions_from_the_learned_potential_A": [[-5.38, 0.27, 7.33], [-6.95, 1.56, 6.77], [-5.61, 2.85, 7.98], [-3.88, -0.92, 8.28], [-7.87, 0.96, 8.73], [-9.25, 2.68, 9.44], [-5.31, -1.38, 10.03], [-6.64, 0.38, 10.61], [-5.3, 2.14, 11.19], [-6.63, 3.9, 11.79], [-2.65, -0.2, 12.38], [-9.28, 1.56, 12.97], [-7.96, 3.33, 13.56], [-3.98, 5.1, 14.15], [-5.31, 1.0, 14.74], [-6.63, 2.77, 15.34], [-5.31, 4.53, 15.93], [-9.28, 0.43, 16.52], [-7.96, 2.2, 17.11], [-3.98, 3.96, 17.7], [-5.31, -0.13, 18.29], [-6.63, 1.63, 18.89], [-5.31, 3.4, 19.48], [-3.98, -0.7, 20.07], [-7.96, 1.07, 20.66], [-9.28, 2.83, 21.25], [-5.31, -1.27, 21.84], [-6.63, 0.5, 22.43], [-5.31, 2.27, 23.03], [-6.63, 4.03, 23.62], [-2.63, -0.09, 24.23], [-9.27, 1.78, 24.8], [-5.28, -2.33, 25.53], [-3.98, 5.13, 25.98], [-5.31, 1.14, 26.72], [-6.75, 2.88, 27.41], [-5.27, 4.58, 27.87], [-9.61, 0.86, 28.53], [-8.48, 2.83, 29.02], [-3.59, 3.97, 29.23], [-13.34, -5.6, 7.33], [-1.65, 1.56, 6.77], [-13.57, -3.01, 7.98], [-14.5, -0.92, 8.28], [-2.57, 0.96, 8.73], [-3.94, 2.68, 9.44], [-2.66, 4.49, 10.03], [-1.33, 0.38, 10.61], [-13.26, -3.73, 11.19], [-14.59, -1.97, 11.79], [-13.26, -0.2, 12.38], [-3.98, 1.56, 12.97], [-2.65, 3.33, 13.56], [-11.94, -0.77, 14.15], [-13.26, -4.87, 14.74], [-1.33, 2.77, 15.34], [-13.26, -1.33, 15.93], [-3.98, 0.43, 16.52], [-2.65, 2.2, 17.11], [-11.94, -1.9, 17.7], [-2.65, 5.73, 18.29], [-1.33, 1.63, 18.89], [-13.26, -2.47, 19.48], [-14.59, -0.7, 20.07], [-2.65, 1.07, 20.66], [-3.98, 2.83, 21.25], [-2.65, 4.6, 21.84], [-1.33, 0.5, 22.43], [-13.26, -3.6, 23.03], [-14.59, -1.83, 23.62], [-13.21, -0.11, 24.22], [-4.02, 1.64, 24.84], [-2.64, 3.37, 25.43], [-11.8, -0.6, 25.94], [-13.0, -5.05, 26.49], [-14.22, -3.13, 26.86], [-13.08, -1.31, 27.71], [-3.86, 0.52, 28.45], [-2.79, 2.38, 28.0], [-12.06, -2.15, 29.58], [-10.68, 0.27, 7.33], [-12.26, 1.56, 6.77], [-8.26, -3.01, 7.98], [-9.19, -0.92, 8.28], [-13.18, 0.96, 8.73], [-11.9, -3.18, 9.44], [-10.62, -1.38, 10.03], [-11.95, 0.38, 10.61], [-10.61, 2.14, 11.19], [-9.28, -1.97, 11.79], [-7.96, -0.2, 12.38], [-11.94, -4.3, 12.97], [-10.61, -2.53, 13.56], [-6.63, -0.77, 14.15], [-10.61, 1.0, 14.74], [-9.28, -3.1, 15.34], [-7.96, -1.33, 15.93], [-14.59, 0.43, 16.52], [-10.61, -3.67, 17.11], [-6.63, -1.9, 17.7], [-10.61, -0.13, 18.29], [-11.94, 1.63, 18.89], [-7.96, -2.47, 19.48], [-9.28, -0.7, 20.07], [-13.26, 1.07, 20.66], [-11.94, -3.03, 21.25], [-10.61, -1.27, 21.84], [-11.94, 0.5, 22.43], [-10.61, 2.27, 23.03], [-9.29, -1.83, 23.62], [-7.99, -0.03, 24.18], [-11.86, -4.18, 24.74], [-10.56, -2.45, 25.42], [-6.74, -0.56, 25.97], [-10.65, 1.31, 26.55], [-9.34, -2.82, 27.3], [-8.28, -0.8, 27.69], [-14.43, 0.35, 28.3], [-10.53, -3.8, 29.05], [-6.68, -0.91, 29.2], [-7.27, -0.22, 50.83], [-10.87, -1.05, 50.82], [-11.67, 0.7, 49.66], [-6.47, -1.98, 49.66], [-7.76, 0.86, 49.73], [-10.38, -2.13, 49.73], [-9.35, 1.35, 49.75], [-8.79, -2.61, 49.75], [-7.06, 2.36, 49.75], [-4.45, -0.7, 49.76], [-10.8, -1.2, 48.38], [-7.34, -0.07, 48.38], [-11.94, 1.3, 47.43], [-6.2, -2.58, 47.43], [-7.1, -0.61, 46.16], [-11.05, -0.66, 46.16], [-9.74, -3.57, 46.18], [-8.4, 2.3, 46.18], [-4.7, -0.2, 46.17], [-6.82, 1.86, 46.16], [-9.01, -2.1, 46.17], [-9.13, 0.82, 46.17], [-6.19, -2.61, 44.92], [-11.95, 1.34, 44.92], [-7.32, -0.13, 43.9], [-10.83, -1.14, 43.9], [-11.73, 0.83, 42.65], [-6.41, -2.1, 42.65], [-7.76, 0.84, 42.64], [-10.39, -2.11, 42.65], [-9.34, 1.28, 42.64], [-8.8, -2.55, 42.64], [-7.03, 2.32, 42.65], [-4.48, -0.66, 42.65], [-10.83, -1.14, 41.39], [-7.31, -0.13, 41.39], [-11.96, 1.33, 40.37], [-6.19, -2.61, 40.37], [-7.08, -0.63, 39.12], [-11.06, -0.64, 39.11], [-9.75, -3.56, 39.11], [-8.4, 2.28, 39.11], [-4.7, -0.18, 39.11], [-6.81, 1.85, 39.11], [-9.02, -2.08, 39.12], [-9.13, 0.81, 39.12], [-6.19, -2.61, 37.86], [-11.95, 1.34, 37.86], [-7.32, -0.13, 36.84], [-10.83, -1.14, 36.84], [-11.74, 0.84, 35.58], [-6.4, -2.11, 35.62], [-7.77, 0.81, 35.57], [-10.38, -2.1, 35.57], [-9.36, 1.27, 35.59], [-8.8, -2.56, 35.56], [-7.04, 2.29, 35.56], [-4.5, -0.64, 35.57], [-10.83, -1.09, 34.33], [-7.34, -0.21, 34.35], [-11.89, 1.33, 33.19], [-6.22, -2.72, 33.33], [-7.02, -0.79, 32.1], [-11.13, -0.64, 32.07], [-9.84, -3.51, 32.06], [-8.33, 2.08, 32.19], [-4.78, -0.13, 32.2], [-6.76, 1.63, 32.25], [-9.1, -2.05, 31.99], [-9.09, 0.63, 32.12], [-8.58, 2.97, 30.88], [-5.65, 4.12, 31.02], [-13.9, -3.16, 50.83], [-4.24, 1.89, 50.82], [-5.04, 3.64, 49.66], [-13.1, -4.91, 49.66], [-14.39, -2.08, 49.73], [-3.74, 0.8, 49.73], [-2.72, 4.28, 49.75], [-2.16, 0.32, 49.75], [-13.69, -0.57, 49.75], [-11.08, -3.63, 49.76], [-4.17, 1.73, 48.38], [-13.97, -3.0, 48.38], [-5.31, 4.23, 47.43], [-12.83, -5.51, 47.43], [-13.73, -3.55, 46.16], [-4.42, 2.28, 46.16], [-3.11, -0.64, 46.18], [-15.03, -0.64, 46.18], [-11.33, -3.13, 46.17], [-13.45, -1.07, 46.16], [-2.38, 0.84, 46.17], [-2.5, 3.76, 46.17], [-12.82, -5.54, 44.92], [-5.32, 4.27, 44.92], [-13.95, -3.07, 43.9], [-4.2, 1.79, 43.9], [-5.09, 3.77, 42.65], [-13.05, -5.03, 42.65], [-14.39, -2.09, 42.64], [-3.76, 0.82, 42.65], [-2.71, 4.22, 42.64], [-2.17, 0.38, 42.64], [-13.66, -0.61, 42.65], [-11.11, -3.59, 42.65], [-4.2, 1.79, 41.39], [-13.94, -3.06, 41.39], [-5.33, 4.27, 40.37], [-12.82, -5.54, 40.37], [-13.72, -3.56, 39.12], [-4.42, 2.3, 39.11], [-3.11, -0.62, 39.11], [-15.03, -0.65, 39.11], [-11.33, -3.11, 39.11], [-13.44, -1.08, 39.11], [-2.38, 0.85, 39.12], [-2.49, 3.74, 39.12], [-12.82, -5.54, 37.86], [-5.32, 4.27, 37.86], [-13.95, -3.07, 36.84], [-4.2, 1.79, 36.84], [-5.09, 3.78, 35.61], [-13.07, -5.03, 35.63], [-14.39, -2.09, 35.59], [-3.76, 0.84, 35.56], [-2.71, 4.22, 35.63], [-2.18, 0.39, 35.6], [-13.64, -0.62, 35.6], [-11.1, -3.58, 35.55], [-4.2, 1.85, 34.32], [-13.97, -3.08, 34.35], [-5.27, 4.36, 33.4], [-12.88, -5.57, 33.46], [-13.72, -3.65, 32.12], [-4.49, 2.44, 32.05], [-3.21, -0.6, 32.12], [-15.05, -0.62, 32.16], [-11.39, -3.05, 32.32], [-13.46, -1.06, 32.19], [-2.48, 0.88, 31.99], [-2.48, 3.74, 32.12], [-12.85, -5.4, 31.05], [-12.31, 1.53, 30.65]], "relaxed_positions_A": [[-5.38, 0.27, 7.33], [-6.95, 1.56, 6.77], [-5.61, 2.85, 7.98], [-3.88, -0.92, 8.28], [-7.87, 0.96, 8.73], [-9.25, 2.68, 9.44], [-5.31, -1.38, 10.03], [-6.64, 0.38, 10.61], [-5.3, 2.14, 11.19], [-6.63, 3.9, 11.79], [-2.65, -0.2, 12.38], [-9.28, 1.56, 12.97], [-7.96, 3.33, 13.56], [-3.98, 5.1, 14.15], [-5.31, 1.0, 14.74], [-6.63, 2.77, 15.34], [-5.31, 4.53, 15.93], [-9.28, 0.43, 16.52], [-7.96, 2.2, 17.11], [-3.98, 3.96, 17.7], [-5.31, -0.13, 18.29], [-6.63, 1.63, 18.89], [-5.31, 3.4, 19.48], [-3.98, -0.7, 20.07], [-7.96, 1.07, 20.66], [-9.28, 2.83, 21.25], [-5.31, -1.27, 21.84], [-6.63, 0.5, 22.43], [-5.31, 2.27, 23.03], [-6.63, 4.03, 23.62], [-2.64, -0.09, 24.22], [-9.27, 1.76, 24.8], [-5.28, -2.34, 25.51], [-3.99, 5.12, 25.99], [-5.36, 1.12, 26.71], [-6.75, 2.88, 27.41], [-5.27, 4.58, 27.88], [-9.61, 0.86, 28.55], [-8.5, 2.84, 29.0], [-3.58, 3.94, 29.25], [-13.34, -5.6, 7.33], [-1.65, 1.56, 6.77], [-13.57, -3.01, 7.98], [-14.5, -0.92, 8.28], [-2.57, 0.96, 8.73], [-3.94, 2.68, 9.44], [-2.66, 4.49, 10.03], [-1.33, 0.38, 10.61], [-13.26, -3.73, 11.19], [-14.59, -1.97, 11.79], [-13.26, -0.2, 12.38], [-3.98, 1.56, 12.97], [-2.65, 3.33, 13.56], [-11.94, -0.77, 14.15], [-13.26, -4.87, 14.74], [-1.33, 2.77, 15.34], [-13.26, -1.33, 15.93], [-3.98, 0.43, 16.52], [-2.65, 2.2, 17.11], [-11.94, -1.9, 17.7], [-2.65, 5.73, 18.29], [-1.33, 1.63, 18.89], [-13.26, -2.47, 19.48], [-14.59, -0.7, 20.07], [-2.65, 1.07, 20.66], [-3.98, 2.83, 21.25], [-2.65, 4.6, 21.84], [-1.33, 0.5, 22.43], [-13.26, -3.6, 23.03], [-14.59, -1.83, 23.62], [-13.22, -0.1, 24.21], [-4.02, 1.65, 24.84], [-2.6, 3.37, 25.43], [-11.81, -0.59, 25.94], [-13.03, -5.06, 26.5], [-14.21, -3.13, 26.87], [-13.08, -1.28, 27.71], [-3.87, 0.53, 28.44], [-2.81, 2.39, 27.96], [-12.06, -2.15, 29.57], [-10.68, 0.27, 7.33], [-12.26, 1.56, 6.77], [-8.26, -3.01, 7.98], [-9.19, -0.92, 8.28], [-13.18, 0.96, 8.73], [-11.9, -3.18, 9.44], [-10.62, -1.38, 10.03], [-11.95, 0.38, 10.61], [-10.61, 2.14, 11.19], [-9.28, -1.97, 11.79], [-7.96, -0.2, 12.38], [-11.94, -4.3, 12.97], [-10.61, -2.53, 13.56], [-6.63, -0.77, 14.15], [-10.61, 1.0, 14.74], [-9.28, -3.1, 15.34], [-7.96, -1.33, 15.93], [-14.59, 0.43, 16.52], [-10.61, -3.67, 17.11], [-6.63, -1.9, 17.7], [-10.61, -0.13, 18.29], [-11.94, 1.63, 18.89], [-7.96, -2.47, 19.48], [-9.28, -0.7, 20.07], [-13.26, 1.07, 20.66], [-11.94, -3.03, 21.25], [-10.61, -1.27, 21.84], [-11.94, 0.5, 22.43], [-10.61, 2.27, 23.03], [-9.29, -1.83, 23.62], [-7.99, -0.03, 24.17], [-11.87, -4.19, 24.75], [-10.57, -2.44, 25.41], [-6.74, -0.58, 25.96], [-10.66, 1.3, 26.56], [-9.33, -2.82, 27.29], [-8.29, -0.79, 27.68], [-14.44, 0.35, 28.31], [-10.52, -3.8, 29.03], [-6.68, -0.9, 29.2], [-7.27, -0.21, 50.84], [-10.87, -1.03, 50.84], [-11.67, 0.72, 49.68], [-6.47, -1.97, 49.67], [-7.76, 0.87, 49.75], [-10.38, -2.12, 49.75], [-9.35, 1.36, 49.77], [-8.79, -2.6, 49.77], [-7.06, 2.37, 49.77], [-4.45, -0.69, 49.77], [-10.8, -1.19, 48.4], [-7.34, -0.06, 48.4], [-11.94, 1.31, 47.45], [-6.2, -2.56, 47.44], [-7.1, -0.6, 46.18], [-11.05, -0.64, 46.18], [-9.74, -3.56, 46.2], [-8.4, 2.31, 46.2], [-4.7, -0.19, 46.18], [-6.82, 1.87, 46.18], [-9.01, -2.09, 46.19], [-9.13, 0.83, 46.19], [-6.19, -2.59, 44.94], [-11.95, 1.35, 44.94], [-7.32, -0.12, 43.92], [-10.83, -1.13, 43.91], [-11.73, 0.85, 42.66], [-6.41, -2.09, 42.66], [-7.76, 0.86, 42.66], [-10.39, -2.1, 42.66], [-9.34, 1.3, 42.66], [-8.8, -2.54, 42.66], [-7.03, 2.33, 42.66], [-4.48, -0.65, 42.66], [-10.83, -1.13, 41.41], [-7.31, -0.12, 41.41], [-11.96, 1.34, 40.38], [-6.19, -2.59, 40.38], [-7.08, -0.62, 39.13], [-11.06, -0.62, 39.13], [-9.75, -3.54, 39.13], [-8.4, 2.3, 39.13], [-4.7, -0.17, 39.13], [-6.81, 1.86, 39.13], [-9.02, -2.07, 39.13], [-9.13, 0.82, 39.13], [-6.19, -2.59, 37.88], [-11.95, 1.35, 37.88], [-7.32, -0.12, 36.85], [-10.83, -1.13, 36.85], [-11.75, 0.85, 35.59], [-6.4, -2.1, 35.63], [-7.77, 0.83, 35.58], [-10.4, -2.08, 35.57], [-9.36, 1.28, 35.6], [-8.81, -2.54, 35.56], [-7.04, 2.3, 35.57], [-4.51, -0.62, 35.58], [-10.85, -1.08, 34.33], [-7.34, -0.2, 34.36], [-11.92, 1.34, 33.19], [-6.22, -2.71, 33.33], [-7.05, -0.8, 32.09], [-11.17, -0.61, 32.04], [-9.86, -3.5, 32.05], [-8.35, 2.08, 32.18], [-4.81, -0.11, 32.18], [-6.79, 1.63, 32.21], [-9.11, -2.05, 31.97], [-9.12, 0.64, 32.13], [-8.64, 2.97, 30.87], [-5.7, 4.12, 31.0], [-13.9, -3.14, 50.84], [-4.24, 1.9, 50.84], [-5.04, 3.65, 49.68], [-13.1, -4.9, 49.67], [-14.39, -2.06, 49.75], [-3.74, 0.81, 49.75], [-2.72, 4.29, 49.77], [-2.16, 0.33, 49.77], [-13.69, -0.56, 49.77], [-11.08, -3.62, 49.77], [-4.17, 1.74, 48.4], [-13.98, -2.99, 48.4], [-5.31, 4.24, 47.45], [-12.83, -5.5, 47.44], [-13.73, -3.54, 46.18], [-4.42, 2.29, 46.18], [-3.11, -0.62, 46.2], [-15.03, -0.63, 46.2], [-11.33, -3.12, 46.18], [-13.45, -1.06, 46.18], [-2.38, 0.85, 46.19], [-2.5, 3.77, 46.19], [-12.82, -5.53, 44.94], [-5.32, 4.28, 44.94], [-13.95, -3.05, 43.92], [-4.2, 1.8, 43.91], [-5.09, 3.78, 42.66], [-13.05, -5.02, 42.66], [-14.39, -2.08, 42.66], [-3.76, 0.83, 42.66], [-2.71, 4.23, 42.66], [-2.17, 0.39, 42.66], [-13.66, -0.6, 42.66], [-11.11, -3.58, 42.66], [-4.2, 1.8, 41.41], [-13.94, -3.05, 41.41], [-5.33, 4.28, 40.38], [-12.82, -5.53, 40.38], [-13.72, -3.55, 39.13], [-4.42, 2.31, 39.13], [-3.11, -0.61, 39.13], [-15.03, -0.64, 39.13], [-11.33, -3.1, 39.13], [-13.44, -1.07, 39.13], [-2.38, 0.87, 39.13], [-2.49, 3.75, 39.13], [-12.82, -5.53, 37.88], [-5.32, 4.28, 37.88], [-13.95, -3.05, 36.85], [-4.2, 1.8, 36.85], [-5.09, 3.79, 35.6], [-13.07, -5.02, 35.63], [-14.39, -2.08, 35.6], [-3.77, 0.85, 35.57], [-2.71, 4.23, 35.64], [-2.19, 0.41, 35.6], [-13.64, -0.61, 35.61], [-11.11, -3.56, 35.57], [-4.21, 1.86, 34.33], [-13.97, -3.07, 34.35], [-5.31, 4.38, 33.39], [-12.88, -5.57, 33.45], [-13.74, -3.64, 32.1], [-4.52, 2.45, 32.02], [-3.24, -0.59, 32.1], [-15.07, -0.62, 32.15], [-11.41, -3.03, 32.32], [-13.48, -1.04, 32.17], [-2.51, 0.89, 31.95], [-2.5, 3.75, 32.11], [-12.89, -5.41, 31.04], [-12.32, 1.53, 30.65]], "largest_force_eV_per_A": 0.02}, "run_times": ["structure search with the learned potential PET-MAD and D3 (264 atoms): 555 s on 16 vCPUs (AMD EPYC).", "r²SCAN+rVV10 potentials and edges of a bulk crystal in our DFT code, 2 runs (8 to 12 atoms): 6 to 7 s each on 16 vCPUs (AMD EPYC).", "HSE06 band edges of a bulk crystal in our DFT code, 2 runs (8 to 12 atoms): 11 s each on 16 vCPUs (AMD EPYC).", "r²SCAN+rVV10 relaxation of a slab in our DFT code, 2 runs (264 atoms): 1,030 to 2,040 s each on 60 vCPUs (AMD EPYC, Intel Xeon).", "r²SCAN+rVV10 single point of a slab in our DFT code, 2 runs (264 atoms): 269 to 270 s each on 60 vCPUs (AMD EPYC).", "r²SCAN+rVV10 relaxation of a slab in our DFT code, 3 runs (120 to 144 atoms): 175 to 210 s each on 16 vCPUs (AMD EPYC).", "r²SCAN+rVV10 single point of a slab in our DFT code, 3 runs (120 to 144 atoms): 144 to 202 s each on 16 vCPUs (Intel Xeon)."]}